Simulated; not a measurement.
{"series": "Adsorption of the methylaluminium chlorides on GaN(0001), with OH on three in four of the top Ga atoms and H₂O on the rest, beyond DFT", "what_changes": "the number of Cl", "about": "These values are gathered from the members' own records, and the series may have further members that aren't given here. A pair of members is compared in the methods that have both. The methods disagree on it if two put it in opposite orders, each by more than any stated margin, and it's otherwise too close to tell if one is within that margin. Signs are counted likewise. A percentage is null where the mean size is within the margin. Agreement between methods doesn't show that they're right.", "quantities": [{"quantity": "adsorption energy, in eV", "methods_and_checks": ["Plane-wave PAW DFT, with one adsorbate in a periodic slab's cell. A learned potential proposed the poses, r²SCAN+rVV10 relaxed the best, and the other functionals took its lowest structure, which they relaxed again on metals and left as it was elsewhere, so another form may be lower in them. Each value is for the lowest structure found in which the adsorbate stays whole, counted from the clean slab and the free adsorbate, and is negative for binding. A member that reacted in every start, or in effect in its lowest structure, is missing. Reactions weren't searched for and no barrier was calculated, so a member with no remark on a lower product may be only metastable too. Members can also differ in their cell, as each one's coverage shows, and unlike surfaces in their slab's thickness and in how fully they're ended. The methods beyond DFT are single points on r²SCAN+rVV10's structures. The RPA takes the whole slab and PBEsol's orbitals, and rSE adds renormalised single excitations. A CCSD(T)-corrected value is RPA+rSE's on the slab, or failing that r²SCAN+rVV10's, plus CCSD(T)'s difference from it on a capped cluster."], "members": [{"member": "AlMe3", "note": "1.0 per nm²; Al bonded to the surface's O at 1.91 Å; counted from a metastable form of the clean slab; counted from the monomer, though its vapour can be largely dimers; the search also met a lower product of a reaction, at -1.40 eV in r²SCAN+rVV10; that product may have a partly filled band, so its energy may depend more than usual on the coverage; in r²SCAN+rVV10 its class is unchecked against measurements; its own record has a doubt; in RPA+rSE its class is unchecked against measurements", "RPA+rSE": -1.19, "RPA": -1.04, "r²SCAN+rVV10": -1.35, "rev-vdW-DF2": -1.08, "RPBE-D3": -0.96, "HSE06-D3": -1.37, "ωB97M-V": -1.27}, {"member": "AlMe2Cl", "note": "1.0 per nm²; Al bonded to the surface's O at 1.87 Å, hydrogen-bonded; counted from a metastable form of the clean slab; counted from the monomer, though its vapour can be largely dimers; in r²SCAN+rVV10 its class is unchecked against measurements; in RPA+rSE its class is unchecked against measurements", "RPA+rSE": -1.6, "RPA": -1.43, "r²SCAN+rVV10": -1.75, "rev-vdW-DF2": -1.49, "RPBE-D3": -1.34, "HSE06-D3": -1.8, "ωB97M-V": -1.67}, {"member": "AlCl3", "note": "1.0 per nm²; Al bonded to the surface's O at 1.93 Å, hydrogen-bonded, with 1 O–H bond of the slab opened; counted from a metastable form of the clean slab; counted from the monomer, though its vapour can be largely dimers; in r²SCAN+rVV10 its class is unchecked against measurements; in RPA+rSE its class is unchecked against measurements", "RPA+rSE": -2.7, "RPA": -2.56, "r²SCAN+rVV10": -2.95, "rev-vdW-DF2": -2.54, "RPBE-D3": -2.22, "HSE06-D3": -3.05, "ωB97M-V": -2.93}], "agreement": {"margin": 0.05, "all methods": {"on_each_member's_sign": {"agree": 3, "disagree": 0}, "on_each_pair's_order": {"agree": 3, "disagree": 0}}, "RPA against RPA+rSE": {"on_each_member's_sign": {"agree": 3, "disagree": 0}, "on_each_pair's_order": {"agree": 3, "disagree": 0}, "mean_difference": 0.153, "mean_absolute_difference_as_percent_of_the_mean_size": 8.4, "mean_absolute_difference_in_changes_between_members_as_percent_of_their_mean_size": 2.0}, "r²SCAN+rVV10 against RPA+rSE": {"on_each_member's_sign": {"agree": 3, "disagree": 0}, "on_each_pair's_order": {"agree": 3, "disagree": 0}, "mean_difference": -0.187, "mean_absolute_difference_as_percent_of_the_mean_size": 10.2, "mean_absolute_difference_in_changes_between_members_as_percent_of_their_mean_size": 6.6}, "rev-vdW-DF2 against RPA+rSE": {"on_each_member's_sign": {"agree": 3, "disagree": 0}, "on_each_pair's_order": {"agree": 3, "disagree": 0}, "mean_difference": 0.127, "mean_absolute_difference_as_percent_of_the_mean_size": 6.9, "mean_absolute_difference_in_changes_between_members_as_percent_of_their_mean_size": 3.3}, "RPBE-D3 against RPA+rSE": {"on_each_member's_sign": {"agree": 3, "disagree": 0}, "on_each_pair's_order": {"agree": 3, "disagree": 0}, "mean_difference": 0.323, "mean_absolute_difference_as_percent_of_the_mean_size": 17.7, "mean_absolute_difference_in_changes_between_members_as_percent_of_their_mean_size": 16.6}, "HSE06-D3 against RPA+rSE": {"on_each_member's_sign": {"agree": 3, "disagree": 0}, "on_each_pair's_order": {"agree": 3, "disagree": 0}, "mean_difference": -0.243, "mean_absolute_difference_as_percent_of_the_mean_size": 13.3, "mean_absolute_difference_in_changes_between_members_as_percent_of_their_mean_size": 11.3}, "ωB97M-V against RPA+rSE": {"on_each_member's_sign": {"agree": 3, "disagree": 0}, "on_each_pair's_order": {"agree": 3, "disagree": 0}, "mean_difference": -0.127, "mean_absolute_difference_as_percent_of_the_mean_size": 6.9, "mean_absolute_difference_in_changes_between_members_as_percent_of_their_mean_size": 10.6}}}]}